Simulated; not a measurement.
{"material": "P2₁/c Ag₂SiS₃(001) on F-43m InSb(100)", "family": "junctions of semiconductors and insulators", "design": {"substrate": "InSb", "film": "Ag2SiS3", "fit": 1}, "method": "One abrupt interface between two stoichiometric slabs in vacuum, at 0 K, with the film strained to the substrate. Indices are on the axes of each space group's standard setting. Each crystal was relaxed beforehand in r²SCAN+rVV10 in VASP. The learned potential PET-MAD ranked its faces and endings, and with D3 chose the arrangement, and but for magnetic metals and some other magnets set the film's thinning and inner displacements and each slab's far face, which DFT holds as they are. r²SCAN+rVV10 in our DFT code (PAW, 480 eV, dipole correction) relaxed up to 6 Å on each side of the interface, and the same atoms of each slab alone, for up to three pairs of endings. The values are those of the pair with the highest work of separation less the cost of its two cuts, which is the potential's less what the bare slabs gain in DFT. Band edges are those of the unstrained bulk crystals in HSE06, plus any spin–orbit shift, lined up by the atoms' potentials in each slab's middle, and followed to the interface along any field there. The spin–orbit shifts of InSb are HSE06's own, on that build. They're how far the whole zone's edges move, against the mean potential, when the coupling is turned on. The spin–orbit shifts of Ag₂SiS₃ are from r²SCAN in VASP.", "check_against_measurements": {"summary": "The valence offsets were compared with published measurements on 103 pairs, whatever face was measured, and the conduction offsets on 40, many of them derived from measured gaps. They were 0.91 and 0.93 eV off (root mean square). Half of the valence offsets were within 0.38 eV, but 19 missed by over 1 eV, and the worst by 3.9 eV. Sorted afterwards, those with a face that is said to be made neutral by a partly filled plane, or with a warning of a field, did no better than predicting no change, and those with a gap of over 6 eV were about 1.2 eV off. The work and the dipole are unchecked. About a fifth of the library was added after this comparison: most of its magnets, ordered alloys and semimetals, every crystal of over 24 atoms, and those with Pr, Nd or a noble gas.", "properties": {"valence offset": {"bar": "missed, with a mean error in a change of 0.92 eV, against a bar of 0.35 and 1.76 for predicting no change", "least_change_taken_as_resolved": "0.95 eV"}, "conduction offset": {"bar": "missed, with a mean error in a change of 0.70 eV, against a bar of 0.35 and 1.42 for predicting no change", "least_change_taken_as_resolved": "0.95 eV"}}}, "known_limit": "Our DFT code often warns that a k-mesh, which is shifted off Γ, lacks the crystal's symmetry. For 107 bulk crystals with that warning, the HSE06 gaps were within 0.1 eV of VASP's. Its effect on the slabs is untested.", "warnings": ["Nothing tests how far the two crystals would react in time, or whether this interface could be grown. Other faces, endings or oxygen contents can give very different values."], "caution": "Some of these results are doubtful; see the notes after them.", "substrate": {"formula": "InSb", "space_group": "F-43m", "lattice_lengths_A": [6.528, 6.528, 6.528], "face": "(100)", "cells_in_the_ending": 2, "outer_planes_before_relaxing": "In, Sb₂ at 1.6 Å", "on_the_relaxed_bare_face": "each element's outermost atom lies at a depth of 0.0 Å for In and 0.1 Å for Sb", "hse06_gap_eV": 0.06, "r2scan_rvv10_gap_without_spin_orbit_coupling_eV": 0.09, "spin_orbit_coupling_included": true, "bare_ionisation_energy_eV": 4.33, "bare_electron_affinity_eV": 4.27}, "film": {"formula": "Ag2SiS3", "space_group": "P2_1/c", "lattice_lengths_A": [6.587, 6.612, 13.043], "face": "(001)", "cells_in_the_ending": 1, "outer_planes_before_relaxing": "Ag, S₂ at 1.1 Å, Ag at 1.6 Å, Si₂S at 2.8 Å (the cut goes through a plane of Ag₂, and leaves it partly filled, with Ag)", "on_the_relaxed_bare_face": "each element's outermost atom lies at a depth of 0.0 Å for Ag, 0.2 Å for S and 2.0 Å for Si", "note": "The lattice lengths are the unstrained crystal's, and the bare levels the strained film's.", "hse06_gap_eV": 2.51, "r2scan_rvv10_gap_without_spin_orbit_coupling_eV": 1.82, "spin_orbit_coupling_included": true, "bare_ionisation_energy_eV": 6.1, "bare_electron_affinity_eV": 3.6}, "fit": "1 cell of Ag₂SiS₃(001) on 2 of InSb(100), with [010] along [001], in 42.6 Å² and 76 atoms; the film is strained by −0.9% and −1.3% in the plane and +1.6% along its normal", "values": {"valence_offset_eV": -1.7, "conduction_offset_eV": 0.74, "work_of_separation_J_per_m2": 0.9, "shortest_distance_across_A": 2.65, "interface_dipole_eV": 0.07, "alignment": "straddling (type I), with the lower conduction edge in InSb and the higher valence edge in InSb"}, "standard_errors": {"valence_offset_eV": 0.01, "conduction_offset_eV": 0.01, "interface_dipole_eV": 0.01}, "definitions": {"valence_offset_eV": "The film's valence edge less the substrate's.", "conduction_offset_eV": "The film's conduction edge less the substrate's.", "work_of_separation_J_per_m2": "The energy to part the interface into two relaxed slabs, with the film still strained.", "shortest_distance_across_A": "The shortest distance between an atom of the substrate and one of the film.", "interface_dipole_eV": "How far joining raises the film's levels against the substrate's, from where a common vacuum level puts them.", "standard_errors": "Rough allowances for tied endings, a field in a slab, charge in r²SCAN's bands or a semimetal's gap on the k-mesh. They aren't statistical, and leave out the method's own error."}, "search": ["the learned potential PET-MAD, with D3's dispersion, relaxed 64 placings of 4 pairs of endings, and has a work of separation of 0.87 J/m² for this one", "InSb(100) is made neutral by a partly filled outer plane, and ends, before relaxing and in 2 cells of its face, in In, Sb₂ at 1.6 Å", "Ag₂SiS₃ ends, before relaxing and in one cell of its face, in Ag, S₂ at 1.1 Å, Ag at 1.6 Å, Si₂S at 2.8 Å (the cut goes through a plane of Ag₂, and leaves it partly filled, with Ag)"], "other_endings": null, "bonding": "shortest distance across 2.65 Å (Ag–Sb, the film's atom first); contacts within 1.17 times their covalent radii and 0.7 Å of both atoms' shortest: Ag–Sb 7.0 per nm² at 2.65–3.00 Å, S–In 4.7 per nm² at 2.66–2.72 Å, Ag–In 2.3 per nm² at 3.14 Å", "structure": {"cell_A": [[4.616, 4.616, 0.0], [-4.616, 4.616, 0.0], [0.0, 0.0, 57.6]], "symbols": "In Sb Sb In In Sb Sb In In Sb Sb In In Sb Sb In In Sb Sb In In Sb Sb In In Sb Sb In Ag S S Ag S Si Si S Ag S S Ag Ag S S Ag S Si Si S Ag S S Ag Ag S S Ag S Si Si S Ag S S Ag Ag S S Ag S Si Si S Ag S S Ag", "substrate_atoms": 28, "positions_from_the_learned_potential_A": [[-2.29, 6.9, 6.93], [-0.36, 2.31, 6.91], [0.4, 6.92, 6.91], [-4.61, 4.61, 8.6], [0.0, 4.61, 8.6], [2.31, 4.6, 10.26], [-2.3, 4.63, 10.26], [-2.31, 6.92, 11.87], [-2.31, 2.31, 11.87], [0.0, 2.31, 13.5], [0.0, 6.92, 13.5], [-4.62, 4.62, 15.14], [0.0, 4.62, 15.14], [2.31, 4.62, 16.77], [-2.31, 4.62, 16.77], [2.31, 2.31, 18.4], [-2.31, 2.31, 18.4], [-0.0, 2.31, 20.03], [0.0, 6.92, 20.03], [-4.62, 4.62, 21.66], [0.0, 4.62, 21.66], [2.3, 4.61, 23.28], [-2.3, 4.6, 23.28], [-2.3, 6.91, 24.9], [-2.29, 2.3, 24.91], [0.01, 2.15, 26.56], [0.01, 7.12, 26.47], [0.01, 4.69, 27.72], [0.68, 4.01, 50.69], [0.92, 1.62, 50.49], [0.62, 6.39, 50.55], [-1.54, 7.26, 49.68], [-1.57, 3.48, 48.88], [-0.13, 1.85, 48.69], [1.62, 6.48, 48.71], [3.04, 4.88, 48.39], [-1.58, 5.4, 47.28], [0.95, 2.1, 46.91], [0.49, 6.74, 46.95], [0.82, 4.36, 45.75], [-3.86, 4.43, 45.71], [-1.49, 4.08, 44.58], [3.11, 4.56, 44.54], [1.79, 6.63, 44.06], [1.24, 2.0, 43.1], [-1.76, 5.18, 42.82], [2.83, 3.45, 42.79], [-0.17, 6.63, 42.51], [-0.73, 1.99, 41.55], [-2.04, 4.07, 41.07], [2.56, 4.55, 41.03], [0.31, 8.82, 39.89], [0.25, 4.27, 39.86], [0.59, 1.9, 38.73], [0.12, 6.53, 38.68], [2.65, 3.23, 38.2], [-1.95, 3.78, 37.24], [-0.5, 2.19, 36.97], [1.23, 6.78, 36.93], [2.68, 5.19, 36.65], [-1.92, 5.75, 35.7], [0.61, 2.44, 35.22], [0.13, 7.07, 35.17], [0.47, 4.7, 34.04], [-4.2, 4.77, 34.0], [-1.78, 4.42, 32.79], [2.75, 4.92, 32.8], [1.38, 7.02, 32.47], [0.9, 2.28, 31.32], [-2.01, 5.55, 31.06], [2.43, 3.8, 31.08], [-0.49, 7.07, 30.77], [-0.83, 2.27, 29.44], [-2.18, 4.42, 29.29], [2.11, 4.95, 29.36], [0.05, 9.17, 28.19]], "relaxed_positions_A": [[-2.29, 6.9, 6.93], [-0.36, 2.31, 6.91], [0.4, 6.92, 6.91], [-4.61, 4.61, 8.6], [0.0, 4.61, 8.6], [2.31, 4.6, 10.26], [-2.3, 4.63, 10.26], [-2.31, 6.92, 11.87], [-2.31, 2.31, 11.87], [0.0, 2.31, 13.5], [0.0, 6.92, 13.5], [-4.62, 4.62, 15.14], [0.0, 4.62, 15.14], [2.31, 4.62, 16.77], [-2.31, 4.62, 16.77], [2.31, 2.31, 18.4], [-2.31, 2.31, 18.4], [0.0, 2.31, 20.03], [0.0, 6.92, 20.03], [-4.62, 4.62, 21.66], [0.0, 4.62, 21.66], [2.3, 4.61, 23.29], [-2.31, 4.6, 23.29], [-2.32, 6.91, 24.91], [-2.33, 2.29, 24.92], [-0.02, 2.18, 26.57], [-0.02, 7.13, 26.51], [0.01, 4.69, 27.73], [0.7, 4.04, 50.69], [0.94, 1.64, 50.49], [0.65, 6.41, 50.54], [-1.52, 7.29, 49.67], [-1.54, 3.5, 48.88], [-0.1, 1.87, 48.68], [1.64, 6.51, 48.71], [3.07, 4.9, 48.39], [-1.55, 5.42, 47.27], [0.98, 2.13, 46.91], [0.52, 6.76, 46.94], [0.84, 4.38, 45.74], [-3.83, 4.45, 45.71], [-1.47, 4.1, 44.58], [3.13, 4.58, 44.54], [1.82, 6.66, 44.06], [1.26, 2.02, 43.1], [-1.73, 5.21, 42.81], [2.85, 3.47, 42.79], [-0.15, 6.65, 42.5], [-0.7, 2.01, 41.55], [-2.01, 4.09, 41.07], [2.59, 4.57, 41.02], [0.34, 8.84, 39.89], [0.28, 4.29, 39.86], [0.62, 1.92, 38.73], [0.14, 6.55, 38.68], [2.68, 3.25, 38.2], [-1.93, 3.8, 37.24], [-0.48, 2.21, 36.96], [1.26, 6.8, 36.93], [2.71, 5.21, 36.65], [-1.9, 5.77, 35.69], [0.63, 2.47, 35.21], [0.16, 7.1, 35.17], [0.5, 4.72, 34.03], [-4.17, 4.79, 34.0], [-1.77, 4.44, 32.85], [2.76, 4.92, 32.84], [1.45, 7.02, 32.36], [0.91, 2.26, 31.35], [-2.0, 5.55, 31.1], [2.43, 3.8, 31.1], [-0.49, 7.08, 30.78], [-0.8, 2.21, 29.47], [-2.15, 4.38, 29.35], [2.07, 4.96, 29.39], [0.18, 9.21, 28.14]], "largest_force_eV_per_A": 0.024}, "notes_on_the_results": {"warnings": ["InSb's bare levels, and so the dipole, are those of its partly filled plane, and may be far from a real surface's. So may the line-up, where the crystals hardly bond.", "Spin–orbit coupling may close or invert InSb's gap, so its edges may be out by a few tenths of an eV.", "Ag₂SiS₃'s bare levels, and so the dipole, are those of its partly filled plane, and may be far from a real surface's. So may the line-up, where the crystals hardly bond.", "Alone, the slab of InSb has rearranged, moving an atom of In by 1.4 Å. Its bare levels are that slab's, and the work is measured against it.", "The comparison with measurements had no search of the whole zone, and took every spin–orbit shift from r²SCAN, so it doesn't test how the edges of InSb are found here.", "Another pair of endings ties with the first, in this ranking or in the potential's alone, so its values could have come first."], "why_null": "Values of other_endings that aren't known to be sound are left out."}, "run_times": ["structure search with the learned potential PET-MAD and D3 (76 atoms): 276 s on 16 vCPUs (AMD EPYC).", "r²SCAN+rVV10 potentials and edges of a bulk crystal in our DFT code, 2 runs (2 to 24 atoms): 5 to 13 s each on 16 vCPUs (AMD EPYC).", "HSE06 band edges of a bulk crystal in our DFT code (2 atoms): 6 s on 16 vCPUs (AMD EPYC).", "HSE06 band edges of a bulk crystal in our DFT code (24 atoms): 30 s on 60 vCPUs (AMD EPYC).", "r²SCAN+rVV10 relaxation of a slab in our DFT code, 7 runs (28 to 76 atoms): 50 to 471 s each on 16 vCPUs (AMD EPYC).", "r²SCAN+rVV10 single point of a slab in our DFT code, 7 runs (28 to 76 atoms): 23 to 148 s each on 16 vCPUs (AMD EPYC, Intel Xeon).", "HSE06 band edges of InSb, at listed points and over the zone, in our DFT code (2 atoms): 8 s on 16 vCPUs (AMD EPYC).", "HSE06 band edges of InSb over the zone, without and with spin–orbit coupling, each started from r²SCAN, in our DFT code (2 atoms): 74 s on 16 vCPUs (Intel Xeon).", "HSE06 band edges of Ag₂SiS₃, at listed points and over the zone, in our DFT code (24 atoms): 25 s on 16 vCPUs (AMD EPYC)."]}